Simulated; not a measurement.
{"formula": "Mn4Sb3", "space_group": "C2/m", "property": "plasma frequency and Fermi velocity", "method": {"name": "r²SCAN", "program": "The DFT code and BoltzTraP2 26.3.1", "known_error": "In our tests on 28 metals, its plasma frequencies missed the measured ones by 13% in the median and were mostly too high, most of all in the magnets Fe and FeSn, at 1.7 and 2.6 times the measured."}, "notes": ["BoltzTraP2 interpolated the bands from 574 irreducible k-points. The sums over the Fermi surface are at 300 K, without spin–orbit coupling. The plasma frequency is Drude's, unscreened. All electrons are taken to have one mean free path λ, which isn't calculated. Correlations that make electrons heavier are left out.", "These are the figures of the magnetic order that is given, and can change much with that order.", "The remaining notes are on the crystal's structure and ground state.", "r²SCAN can give a metal moments that are too large, or that the real one lacks, and can choose the wrong order.", "r²SCAN's large moments on Mn made several metals' volumes over 5% too large in our tests."], "caution": "The crystal's structure or ground state is in some doubt; see the notes after the results.", "values": {"plasma_frequency_eV": 2.39, "rms_fermi_velocity_1e5_m_per_s": 3.39, "resistivity_times_mean_free_path_1e-16_ohm_m2": 31.9, "lowest_plasma_frequency_eV": 1.93, "highest_plasma_frequency_eV": 2.86, "resistivity_times_mean_free_path_along_best_axis_1e-16_ohm_m2": 24.0, "resistivity_times_mean_free_path_along_worst_axis_1e-16_ohm_m2": 44.3, "spin_polarisation_of_current_percent": 22}, "structure": {"cell": {"a": 14.023, "b": 4.031, "c": 10.669, "beta": 105.49}, "sites": [["Mn", "2a", 0, 0, 0], ["Mn", "2c", 0, 0, 0.5], ["Mn", "4i", 0.2168, 0, 0.1507], ["Mn", "4i", 0.3574, 0, 0.5401], ["Mn", "4i", 0.4279, 0, 0.297], ["Sb", "4i", 0.0607, 0, 0.276], ["Sb", "4i", 0.2021, 0, 0.6559], ["Sb", "4i", 0.3698, 0, 0.0277]], "relaxed_in": "r²SCAN", "starting_structure": "a guess, made by putting other elements into another crystal's structure, and relaxing or resizing it with learned potentials"}, "ground_state": {"method": "r²SCAN", "program": "dft", "energy_above_hull_meV_per_atom": 36, "magnetic_order": "ferrimagnetic"}, "notes_on_the_results": {"notes": ["The plasma frequency is 2.86 eV along b, 2.28 at 6° from a and 1.93 at 6° from the normal to the ab plane, with a root mean square of 2.39.", "The resistivity times λ is 24.0 × 10⁻¹⁶ Ω m² along b, 33.8 at 3° from a and 44.3 at 3° from the normal to the ab plane, with a harmonic mean of 31.9.", "The mean plasma frequency is 1.87 eV for the majority spin and 1.49 eV for the minority spin, which add in squares. In these sums the two spins have 0.17 and 0.23 states per eV and atom, with root-mean-square velocities of 4.06 and 2.79 × 10⁵ m/s. With one relaxation time, the current's spin polarisation is 22%, in favour of the majority spin.", "The remaining notes are on the crystal's structure and ground state.", "In its magnetic order, a distortion shifts atoms by up to 0.06 Å, which is averaged out in the structure that is given."]}, "run_times": {"this_property": ["r²SCAN single point with band energies, 6 runs (14 atoms, 400 k-points, spin-polarised): from 88 s (bands at 287 k-points) to 4.6 min (bands at 320 k-points) on 16 vCPUs, summing to 18 min.", "BoltzTraP2, band interpolation and Boltzmann transport, 3 runs (14 atoms, 14 bands): from 3 s (82 irreducible k-points) to 5 s (574 irreducible k-points) on 4 vCPUs (Intel Xeon), summing to 12 s.", "Together these used 4.8 vCPU-hours."]}}